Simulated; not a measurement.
{"material": "amorphous Si₁₀Ge₆S₈₄", "family": "chalcogenide glasses", "design": {"Ge": 6, "As": 0, "Sb": 0, "Si": 10, "Ga": 0, "chalcogens": {"S": 100}}, "nominal_atomic_percent": {"Si": 10, "Ge": 6, "S": 84.0}, "method": "One small cell of this glass, which a learned potential quenched from the melt. r²SCAN-D3 in the DFT code relaxed the atoms without spin, in a cell whose volume the potential had set, and HSE06 was run on the result. A gap lies between a cell's highest filled and lowest empty levels at Γ. The gap without tail states leaves about four orbitals per hundred atoms out of each band. The formation energy is from the elements' crystals, with no correction. The quench is many orders of magnitude faster than any real melt's, and the glass has no hydrogen or pores, so a deposited film may be denser or lighter. This composition may crystallise or unmix when it is really melted. In tests r²SCAN-D3 lowered the potential's resting cells by 20 to 75 meV/atom, so the potential's structures are approximate.", "check_against_measurements": "None of these values has been checked against measurements.", "atoms_in_the_cell": {"Ge": 5, "S": 68, "Si": 8}, "shows_crystalline_order": false, "formation_energy_ev_per_atom": -0.221, "r2scan_gap_ev": 2.302, "r2scan_gap_without_tail_states_ev": 2.723, "hse06_gap_ev": 3.081, "hse06_gap_without_tail_states_ev": 3.511, "relaxation": {"converged": true, "steps": 47, "energy_change_ev": -3.985, "largest_force_left_ev_per_angstrom": 0.056}, "structure_from_the_learned_potential": {"cubic_cell_side_angstrom": 13.303, "positions_angstrom": {"Ge": [[2.338, 13.168, 12.18], [7.103, 0.382, 3.484], [11.655, 7.671, 0.505], [0.703, 10.006, 5.161], [1.636, 4.714, 9.549]], "S": [[1.705, 6.105, 6.546], [4.753, 5.399, 0.612], [10.657, 0.478, 6.468], [11.439, 4.176, 1.505], [8.427, 0.951, 9.941], [10.325, 5.632, 11.584], [3.183, 1.901, 12.6], [9.458, 3.879, 2.035], [0.128, 11.956, 2.524], [2.049, 6.396, 10.967], [5.643, 6.689, 11.016], [0.808, 1.609, 9.132], [3.118, 11.662, 0.33], [8.514, 11.132, 0.33], [9.503, 7.313, 0.989], [11.988, 5.472, 3.01], [10.935, 7.445, 8.583], [5.999, 0.289, 11.898], [3.844, 10.204, 12.354], [5.38, 2.19, 6.824], [0.633, 3.026, 10.614], [11.724, 9.889, 0.205], [12.138, 6.571, 11.905], [13.039, 6.994, 2.155], [9.435, 6.639, 5.392], [9.389, 1.546, 13.041], [0.925, 10.114, 2.926], [6.078, 5.223, 5.184], [8.516, 3.163, 5.718], [12.843, 11.785, 11.226], [4.509, 8.458, 1.708], [5.951, 2.281, 3.289], [9.293, 0.637, 3.104], [1.728, 13.264, 2.534], [3.332, 8.498, 0.03], [2.412, 1.706, 5.633], [3.767, 4.399, 8.975], [5.039, 1.404, 0.025], [5.659, 4.95, 12.131], [2.689, 9.312, 5.876], [0.0, 10.035, 12.194], [2.742, 3.453, 4.627], [0.105, 0.009, 12.445], [0.338, 12.035, 6.008], [9.837, 1.925, 11.084], [7.957, 5.781, 8.135], [2.151, 3.152, 2.658], [2.766, 0.991, 9.122], [8.473, 3.312, 0.363], [5.88, 6.937, 1.382], [0.308, 5.261, 7.827], [8.505, 10.338, 10.522], [4.23, 0.802, 5.803], [8.189, 9.264, 7.41], [4.056, 7.946, 8.487], [7.327, 9.132, 9.293], [12.394, 8.494, 5.581], [0.697, 8.765, 8.777], [7.406, 10.052, 12.265], [10.371, 11.028, 4.782], [8.901, 6.874, 12.357], [6.073, 12.179, 2.177], [6.603, 1.709, 10.497], [0.685, 1.728, 2.729], [7.36, 12.844, 5.545], [11.356, 10.797, 8.187], [7.572, 10.758, 2.089], [2.903, 12.507, 10.115]], "Si": [[8.01, 5.199, 6.091], [11.546, 11.857, 6.348], [6.442, 3.121, 5.174], [3.882, 6.341, 9.866], [12.178, 8.899, 7.643], [9.418, 12.916, 4.968], [2.18, 7.997, 7.465], [9.179, 7.357, 7.385]]}}, "structure_relaxed_by_dft": {"cubic_cell_side_angstrom": 13.303, "positions_angstrom": {"Ge": [[2.802, 12.493, 11.91], [7.484, 0.648, 3.225], [11.42, 7.494, 0.553], [1.08, 9.981, 5.354], [1.561, 4.139, 9.436]], "S": [[1.662, 6.123, 6.74], [4.283, 4.569, 0.835], [10.982, 0.549, 6.208], [11.166, 3.89, 3.273], [9.094, 2.867, 10.293], [8.98, 6.721, 11.876], [3.871, 1.161, 12.116], [9.171, 4.27, 2.956], [1.029, 11.447, 2.182], [1.708, 5.579, 11.153], [5.28, 6.223, 11.421], [1.006, 0.923, 8.614], [3.978, 11.234, 0.077], [9.228, 11.869, 13.293], [9.45, 7.478, 1.634], [12.152, 5.685, 3.289], [10.664, 7.451, 8.228], [6.309, 1.04, 9.808], [4.182, 9.332, 12.642], [5.229, 1.754, 6.575], [0.704, 2.228, 10.198], [12.286, 9.535, 0.817], [10.996, 7.213, 11.661], [12.847, 5.959, 1.36], [8.635, 6.942, 5.335], [8.122, 2.666, 0.201], [1.888, 9.946, 3.276], [5.592, 5.099, 5.437], [8.244, 3.37, 6.167], [12.968, 11.338, 11.45], [3.729, 7.479, 2.151], [6.22, 2.489, 3.254], [9.677, 0.822, 2.833], [2.241, 13.076, 2.373], [2.913, 8.075, 0.358], [2.304, 2.922, 5.499], [3.726, 4.228, 8.917], [5.798, 0.523, 11.732], [5.399, 4.426, 12.431], [2.875, 9.236, 6.434], [0.189, 9.641, 12.429], [2.57, 3.917, 3.794], [0.622, 12.873, 12.447], [0.604, 12.07, 5.92], [9.414, 1.919, 12.142], [7.574, 6.114, 8.302], [1.148, 2.881, 2.409], [2.896, 0.155, 8.78], [8.821, 4.486, 0.951], [5.225, 6.112, 1.844], [0.298, 4.986, 7.778], [9.154, 10.047, 10.576], [3.57, 1.278, 5.447], [7.783, 9.569, 7.561], [3.674, 7.848, 9.207], [7.471, 9.406, 9.619], [12.615, 8.616, 5.564], [0.361, 8.658, 8.981], [8.807, 11.979, 11.29], [10.753, 11.138, 4.414], [8.382, 8.089, 13.255], [6.414, 12.852, 1.605], [7.076, 2.945, 9.966], [0.801, 1.139, 3.227], [7.711, 12.886, 5.166], [11.249, 10.896, 7.929], [7.644, 11.266, 1.161], [2.886, 11.675, 9.815]], "Si": [[7.519, 5.386, 6.298], [11.793, 11.885, 6.121], [6.314, 3.092, 5.296], [3.572, 5.942, 10.179], [12.05, 8.949, 7.595], [9.779, 13.018, 4.641], [2.014, 7.916, 7.867], [8.716, 7.649, 7.351]]}}, "run_times": ["a learned potential's quench at 0.5 K/ps in LAMMPS, 4 melts to a run, 4 runs (400 atoms): 6,752 to 7,131 s each on 4 vCPUs (AMD EPYC).", "a learned potential's quench of 6 small cells in LAMMPS (80 atoms): 344 s on 4 vCPUs (AMD EPYC).", "r²SCAN-D3 relaxation, 6 runs (78 to 81 atoms): 97 to 330 s each on 16 vCPUs (AMD EPYC, Intel Xeon).", "r²SCAN-D3 single point, 6 runs (78 to 81 atoms): 6 to 10 s each on 16 vCPUs (AMD EPYC, Intel Xeon).", "HSE06 single point, 6 runs (78 to 81 atoms): 15 to 44 s each on 16 vCPUs (AMD EPYC, Intel Xeon)."]}